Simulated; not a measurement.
{"what": "One Ar atom of 50 eV hits bare TiN(100), after adding 8.4 Cl per nm², along the normal, as an ion from a plasma would", "aimed_at": "a point 0.1 Å from the highest atom, which is Cl", "series": "Other records change one of the energy, the projectile, the angle, the aim and the surface.", "method": "Born–Oppenheimer dynamics on r²SCAN forces from plane-wave PAW DFT in VASP, at a cutoff of 400 eV, with the PAW files Ti_sv_GW, N_GW_new, Cl_h and Ar_GW, the Γ point, Gaussian smearing of 0.2 eV and no dipole correction. Our script moved the atoms by velocity Verlet, with a varying time step. The slab was relaxed in r²SCAN, to forces of 0.04 eV/Å, and starts at rest, with no thermal or zero-point motion. The Ar arrives as a neutral atom with 50 eV far from the surface, and stands for an ion that has been neutralised on its way in. The atoms at the slab's back are on weak springs, with friction and a mass of at least 16 daltons, so that they take up the shock as a deep solid would. Atoms over 6.3 Å to the side of the first contact have a weaker friction, which takes up what would have spread sideways, unless the projectile has touched them or they're off their sites. Spin-polarised states are tried as atoms come loose, but only for H and for those with two or more unpaired electrons when free, and not always for fast ones, which can be taken out from 1 Å beyond a bond's length. If a trial's state is lower, and the atom or group that gains the moment is loose, that gets the difference back as motion, having been pulled back by too high a state. Otherwise the difference is lost. Whatever comes clear of the slab is taken out of the cell, and its energy is corrected for the rest of its way by calculating it and the slab apart. The run ends 60 fs after the last atom had 1 eV or was on its way out, or at a limit of time or steps. It goes on for up to 510 fs after the hardest collision while a halogen, or a projectile heavier than He, is driven in and most of the energy is potential, since it may then rebound. If a bond has changed, an atom other than H is over 2 Å from its place, or the slab has gained or lost an atom, it's then relaxed with its back held, which is a sudden quench. In the energy's account and the table of steps, what can't get away counts as it was when taken out.", "surface": "The slab was cut from the bulk crystal, with 4 atomic layers. The lowest 2 are held at the bulk's places. The modified layer is the lowest of 6,314 structures that a search on learned potentials tried, of which r²SCAN+rVV10 in our DFT code relaxed and ranked the best. It needn't be the form that a plasma leaves. For this impact it was repeated sideways, to 3.5 times the area. The cell is Ti₁₁₂Cl₂₁N₁₁₂, over 250 Å², and 8.7 Å thick. Here only 56 atoms count as its back, and the rest are free. Before the impact, as judged by distance, 21 of the cell's 21 Cl atoms are already bonded to the host.", "known_errors": "This is one trajectory, and no yield or mean. The first collision changes smoothly with the aim and the energy, but what leaves and what damage stays can change wholly with a shift of a few tenths of an Å, as a real surface's vibrations would bring. The surface is undamaged, where one under a plasma is soon disordered. The electrons stay in their ground state, so an ion's neutralisation energy and any heating of the electrons are left out. Along the part of its path that lies no more than 1 Å outside the slab, Lindhard and Scharff's formula puts the projectile's loss to them at 0.1 eV (under 1% of its energy), which is only a rough guide for so slow an atom. The usual cells' sizes and frictions were tested with the learned potential NEP89 and a ZBL repulsion, on 780 impacts of Ar at 25 to 75 eV on 13 surfaces, against cells of about 800 to 1,500 atoms, which for the amorphous ones were wider but no deeper. The projectile's fate was the same in 97%, and the energy that it kept differed by a mean 0.4% of the impact's. Where either cell lost an atom off its top, both lost as many in about 70%. The counts of broken bonds differed by 28% of their mean. This sort of impact hasn't been checked against measurements.", "doubts": ["Some of these results are doubtful; see the notes after them."], "depths": "Depths count down from the host's top, which is the highest atom of its own elements in the slab at rest, outside any loose molecule, and are negative above that. Bonds are judged by distance.", "first_atoms_near_the_line_of_flight_in_r²SCAN": [{"atom": "Cl", "depth_Å": -2.2, "off_the_line_by_Å": 0.1, "bonded_to": "1 Ti", "its_shortest_bond_Å": 2.2, "Bader_charge_e": -0.5}, {"atom": "Ti", "depth_Å": 0.0, "off_the_line_by_Å": 0.1, "bonded_to": "1 Cl and 5 N", "its_shortest_bond_Å": 2.13, "Bader_charge_e": 1.99}, {"atom": "N", "depth_Å": 2.27, "off_the_line_by_Å": 0.1, "bonded_to": "6 Ti", "its_shortest_bond_Å": 2.06, "Bader_charge_e": -1.79}, {"atom": "Ti", "depth_Å": 4.41, "off_the_line_by_Å": 0.1, "bonded_to": "6 N", "its_shortest_bond_Å": 2.07, "Bader_charge_e": 1.78}], "outcome_in_r²SCAN": "The Ar is reflected, and keeps 1.53 eV (3.1% of its energy). Knocked clear, but too slow to get away: Cl. Once relaxed, atoms of the slab that have moved by over 1 Å: 2 Ti and 1 Cl (the deepest began 2.3 Å beneath the host's top), of which 3 took a like atom's place. The furthest move is 3.17 Å. Bonds between its remaining atoms that are broken: 7 Ti–N and 1 Ti–Cl. New ones: 7 Ti–N and 1 Ti–Cl (2.10 to 2.24 Å).", "the_trajectory_in_r²SCAN": {"fs": 593, "steps": 250, "the_projectile's_greatest_depth_Å": -3.02, "its_closest_approaches_Å": {"Cl": 1.33, "Ti": 3.16}, "what_came_clear": [{"what": "Ar", "through": "the top", "clear_after_fs": 189, "kinetic_energy_far_away_eV": 1.53, "degrees_from_the_normal": 34, "turned_by_degrees": 146, "cost_of_the_rest_of_its_way_when_taken_out_eV": 0.02}, {"what": "Cl", "through": "the top", "clear_after_fs": 535, "from_depths_Å": [-2.2], "lacks_along_the_normal_to_get_away_eV": 0.3, "kinetic_energy_sideways_eV": 0.24, "cost_of_the_rest_of_its_way_when_taken_out_eV": 0.56}], "greatest_kinetic_energy_of_one_of_the_slab's_atoms_eV": {"Ti": {"in_the_trajectory": 30.83, "from_a_head-on_collision_of_two_free_atoms": 49.59}, "N": {"in_the_trajectory": 8.89, "from_a_head-on_collision_of_two_free_atoms": 38.44}, "Cl": {"in_the_trajectory": 26.64, "from_a_head-on_collision_of_two_free_atoms": 49.82}}, "where_the_energy_is_at_the_end_eV": {"the_motion_of_all_that_left": 2.03, "the_motion_of_all_that_stayed": 8.53, "potential_energy": 11.89, "taken_up_by_friction": 27.32, "lost_by_the_total's_error": 0.22}, "some_steps": {"columns": ["fs", "the projectile's depth, Å", "its kinetic energy, eV", "its nearest atom, Å", "the slab's kinetic energy, eV", "the potential energy, eV"], "rows": [[0.8, -5.87, 50.02, "Cl 3.67", 0.0, -0.02], [5.0, -5.22, 49.92, "Cl 3.02", 0.0, 0.07], [9.2, -4.57, 48.82, "Cl 2.38", 0.01, 1.16], [13.5, -3.93, 41.74, "Cl 1.76", 0.38, 7.86], [18.7, -3.3, 14.98, "Cl 1.33", 9.86, 25.35], [20.0, -3.21, 8.27, "Cl 1.35", 16.81, 25.01], [45.4, -3.14, 1.43, "Cl 2.76", 21.78, 26.75], [70.0, -3.51, 1.37, "Cl 2.80", 15.98, 30.41], [94.6, -3.96, 1.44, "Cl 3.06", 12.53, 31.37], [119.5, -4.49, 1.52, "Cl 3.26", 13.34, 28.68], [164.0, -5.5, 1.56, "Cl 3.79", 12.6, 26.7], [186.5, -6.02, 1.56, "Cl 4.06", 11.28, 26.81], [228.6, null, null, null, 11.88, 24.22], [565.4, null, null, null, 9.25, 12.42]]}}, "the_hardest_collision": {"about": "The step with the greatest force on the projectile, before anything had left. Its potential energy counts from the slab at rest and the projectile far away, and is a single point in each method on r²SCAN's structures. ", "fs": 18.7, "depth_Å": -3.3, "nearest_atom": "Cl", "distance_Å": 1.33, "r²SCAN_force_eV_per_Å": 75.6, "the_projectile's_kinetic_energy_eV": 14.98, "potential_energy_eV": {"r²SCAN": 25.35, "r²SCAN+rVV10": 25.19, "PBEsol": 24.34, "RPBE": 25.59}, "the_methods'_spread": "1.25 eV, which is 2% of the impact's energy"}, "afterwards": {"about": "The slab was relaxed in r²SCAN to forces of 0.03 eV/Å, which can leave a few tenths of an eV of strain. The lasting energy is that of this slab, and of each atom or group that was taken out, relaxed and at rest, over the untouched slab's and the free projectile's. The other methods' are single points on r²SCAN's structures. One k-point couples the damage to its periodic images, so each method's value includes +0.00 eV, by which a shifted 2×2 mesh changes r²SCAN's on the same structures.", "lasting_energy_eV (negative is downhill)": {"r²SCAN+rVV10": 3.07, "PBEsol": 2.96, "RPBE": 2.16}, "methods_on_its_sign": "they agree", "starting_places_with_no_like_atom_within_1_Å": "1 Cl", "the_furthest_moves_of_over_1_Å": ["Ti from -0.09 -0.03 0.00 to 2.05 -0.03 -2.33", "Cl from -0.09 -0.04 2.20 to -1.94 -2.37 2.17", "Ti from 2.02 -0.03 -2.29 to -0.09 -0.04 -0.34"]}, "starting_structure": {"about": "36 atoms at and beneath the first contact, relaxed in r²SCAN. All places are in Cartesian Å, with x and y from the aim, and z from the host's top. The line of flight crosses x = y = 0 at z = 2.19.", "cell": [[12.673, 8.449, 0.0], [-4.224, 16.897, 0.0], [0.0, 0.0, 22.7]], "atoms": ["Cl -0.09 -0.04 2.20", "Cl 4.13 -0.04 2.20", "Cl 2.02 2.51 2.17", "Cl 2.02 -2.58 2.17", "Cl -2.21 2.51 2.17", "Cl -2.20 -2.58 2.17", "Ti -0.09 -0.03 0.00", "Ti 4.13 -0.04 0.00", "Ti -4.32 -0.04 0.00", "Ti 2.02 2.13 -0.03", "Ti 2.02 -2.20 -0.03", "Ti -2.21 2.14 -0.03", "Ti -2.21 -2.20 -0.03", "N 2.02 -0.03 -0.25", "N -2.21 -0.03 -0.25", "N -0.10 2.08 -0.27", "N -0.09 -2.15 -0.27", "N 4.13 2.08 -0.27", "N 4.13 -2.15 -0.27", "Ti -0.09 4.19 -0.34", "Ti -0.09 -4.26 -0.34", "N 2.02 4.19 -0.34", "N 2.02 -4.26 -0.34", "N -2.21 4.19 -0.34", "N -0.09 -0.03 -2.27", "N 4.13 -0.03 -2.27", "N 2.02 2.07 -2.28", "N 2.02 -2.14 -2.28", "N -2.21 2.07 -2.28", "N -2.21 -2.14 -2.28", "Ti 2.02 -0.03 -2.29", "Ti -2.21 -0.03 -2.29", "N -0.09 4.19 -2.30", "Ti -0.09 2.02 -2.33", "Ti -0.09 -2.09 -2.33", "Ti -0.09 -0.03 -4.41"]}, "notes_on_the_results": {"doubts": ["The Cl that was too slow to get away was taken out all the same, so the slab afterwards lacks it."]}, "run_times": ["r²SCAN relaxation in VASP (245 atoms): 11,644 s on 60 vCPUs (Intel Xeon).", "single points of a free atom or molecule in VASP, in several spin states (r²SCAN), 2 runs (1 atoms): 28 to 32 s each on 16 vCPUs (AMD EPYC).", "a leg of a r²SCAN trajectory in VASP, 8 runs (246 atoms): 10,460 to 12,604 s each on 60 vCPUs (AMD EPYC, Intel Xeon).", "single points in VASP (r²SCAN, r²SCAN+rVV10, PBEsol, RPBE), 3 runs (244 to 246 atoms): 1,623 to 2,976 s each on 60 vCPUs (Intel Xeon).", "single points of a free atom or molecule in VASP, in several spin states (r²SCAN, r²SCAN+rVV10, PBEsol, RPBE), 2 runs (1 atoms): 54 to 68 s each on 16 vCPUs (AMD EPYC).", "r²SCAN relaxation in VASP, after an impact (244 atoms): 5,674 s on 60 vCPUs (Intel Xeon).", "single point in VASP (r²SCAN), 2 runs (244 to 245 atoms): 5,178 to 8,952 s each on 60 vCPUs (AMD EPYC).", "r²SCAN single point in VASP, with Bader's charges by critic2 (245 atoms): 2,242 s on 60 vCPUs (Intel Xeon)."]}